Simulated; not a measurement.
{"material": "Cmc2₁ Ge₂ON₂(100) on R-3m Ba₃V₂O₈(0001)", "family": "junctions of semiconductors and insulators", "design": {"substrate": "Ba3V2O8", "film": "Ge2ON2", "fit": 1}, "method": "One abrupt interface between two stoichiometric slabs in vacuum, at 0 K, with the film strained to the substrate. Indices are on the axes of each space group's standard setting. Each crystal was relaxed beforehand in r²SCAN+rVV10 in VASP. The learned potential PET-MAD ranked its faces and endings, and with D3 chose the arrangement, and but for magnetic metals and some other magnets set the film's thinning and inner displacements and each slab's far face, which DFT holds as they are. r²SCAN+rVV10 in our DFT code (PAW, 480 eV, dipole correction) relaxed up to 6 Å on each side of the interface, and the same atoms of each slab alone, for up to three pairs of endings. The values are those of the pair with the highest work of separation less the cost of its two cuts, which is the potential's less what the bare slabs gain in DFT. Band edges are those of the unstrained bulk crystals in HSE06, plus any spin–orbit shift from r²SCAN in VASP, lined up by the atoms' potentials in each slab's middle, and followed to the interface along any field there.", "check_against_measurements": {"summary": "The valence offsets were compared with published measurements on 103 pairs, whatever face was measured, and the conduction offsets on 40, many of them derived from measured gaps. They were 0.91 and 0.93 eV off (root mean square). Half of the valence offsets were within 0.38 eV, but 19 missed by over 1 eV, and the worst by 3.9 eV. Sorted afterwards, those with a face that is said to be made neutral by a partly filled plane, or with a warning of a field, did no better than predicting no change, and those with a gap of over 6 eV were about 1.2 eV off. The work and the dipole are unchecked. About a fifth of the library was added after this comparison: most of its magnets, ordered alloys and semimetals, every crystal of over 24 atoms, and those with Pr, Nd or a noble gas.", "properties": {"valence offset": {"bar": "missed, with a mean error in a change of 0.92 eV, against a bar of 0.35 and 1.76 for predicting no change", "least_change_taken_as_resolved": "0.95 eV"}, "conduction offset": {"bar": "missed, with a mean error in a change of 0.70 eV, against a bar of 0.35 and 1.42 for predicting no change", "least_change_taken_as_resolved": "0.95 eV"}}}, "known_limit": "Our DFT code often warns that a k-mesh, which is shifted off Γ, lacks the crystal's symmetry. For 107 bulk crystals with that warning, the HSE06 gaps were within 0.1 eV of VASP's. Its effect on the slabs is untested.", "warnings": ["Nothing tests how far the two crystals would react in time, or whether this interface could be grown. Other faces, endings or oxygen contents can give very different values."], "caution": "Some of these results are doubtful; see the notes after them.", "substrate": {"formula": "Ba3V2O8", "space_group": "R-3m", "lattice_lengths_A": [5.751, 5.751, 21.286], "face": "(0001)", "cells_in_the_ending": 1, "outer_planes_before_relaxing": "Ba, O₃ at 0.6 Å, V at 1.2 Å, BaO₂ at 2.7 Å", "on_the_relaxed_bare_face": "each element's outermost atom lies at a depth of 0.0 Å for Ba, 0.4 Å for O and 1.0 Å for V", "hse06_gap_eV": 5.34, "r2scan_rvv10_gap_without_spin_orbit_coupling_eV": 4.16, "spin_orbit_coupling_included": true, "bare_ionisation_energy_eV": 5.45, "bare_electron_affinity_eV": 0.11}, "film": {"formula": "Ge2ON2", "space_group": "Cmc2_1", "lattice_lengths_A": [9.301, 5.747, 5.109], "face": "(100)", "cells_in_the_ending": 1, "outer_planes_before_relaxing": "O, Ge₂N₂ at 1.8 Å, Ge₂N₂ at 2.9 Å (the cut goes through a plane of O₂, and leaves it partly filled, with O)", "on_the_relaxed_bare_face": "each element's outermost atom lies at a depth of 0.0 Å for O, 1.5 Å for Ge and 2.0 Å for N", "note": "The lattice lengths are the unstrained crystal's, and the bare levels the strained film's.", "hse06_gap_eV": 4.46, "r2scan_rvv10_gap_without_spin_orbit_coupling_eV": 3.38, "spin_orbit_coupling_included": true, "bare_ionisation_energy_eV": 10.49, "bare_electron_affinity_eV": 6.03}, "fit": "2 cells of Ge₂ON₂(100) on 2 of Ba₃V₂O₈(0001), with [010] along [1-210], in 57.3 Å² and 158 atoms; the film is strained by +0.1% and −2.5% in the plane and +0.8% along its normal", "values": {"valence_offset_eV": -1.73, "conduction_offset_eV": -2.61, "work_of_separation_J_per_m2": 0.47, "shortest_distance_across_A": 2.61, "interface_dipole_eV": 3.3, "alignment": "staggered (type II), with the lower conduction edge in Ge₂ON₂ and the higher valence edge in Ba₃V₂O₈"}, "standard_errors": {}, "definitions": {"valence_offset_eV": "The film's valence edge less the substrate's.", "conduction_offset_eV": "The film's conduction edge less the substrate's.", "work_of_separation_J_per_m2": "The energy to part the interface into two relaxed slabs, with the film still strained.", "shortest_distance_across_A": "The shortest distance between an atom of the substrate and one of the film.", "interface_dipole_eV": "How far joining raises the film's levels against the substrate's, from where a common vacuum level puts them."}, "search": ["the learned potential PET-MAD, with D3's dispersion, relaxed 32 placings, and has a work of separation of 0.66 J/m² for this one", "Ba₃V₂O₈ ends, before relaxing and in one cell of its face, in Ba, O₃ at 0.6 Å, V at 1.2 Å, BaO₂ at 2.7 Å", "Ge₂ON₂ ends, before relaxing and in one cell of its face, in O, Ge₂N₂ at 1.8 Å, Ge₂N₂ at 2.9 Å (the cut goes through a plane of O₂, and leaves it partly filled, with O)"], "other_endings": [], "bonding": "shortest distance across 2.61 Å (O–Ba, the film's atom first); contacts within 1.17 times their covalent radii and 0.7 Å of both atoms' shortest: O–Ba 3.5 per nm² at 2.61 Å", "structure": {"cell_A": [[5.751, 0.0, 0.0], [0.0, 9.961, 0.0], [0.0, 0.0, 56.0]], "symbols": "Ba O O O V O Ba O V O O O Ba Ba O O O V O Ba O V O O O Ba Ba O O O V O Ba O V O O O Ba Ba O O O V O Ba O V O O O Ba Ba O O O V O Ba O V O O O Ba Ba O O O V O Ba O V O O O Ba O Ge Ge N N N N Ge Ge O O Ge Ge N N N N Ge Ge O O Ge Ge N N N N Ge Ge O O Ge Ge N N N N Ge Ge O O Ge Ge N N N N Ge Ge O O Ge Ge N N N N Ge Ge O O Ge Ge N N N N Ge Ge O O Ge Ge N N N N Ge Ge O", "substrate_atoms": 78, "positions_from_the_learned_potential_A": [[2.88, 4.98, 7.53], [4.27, 2.44, 7.99], [1.5, 2.48, 7.99], [2.85, 0.06, 7.98], [2.88, 1.66, 8.58], [5.75, 9.95, 9.99], [0.0, 3.33, 10.07], [2.88, 1.64, 10.29], [5.75, 0.0, 11.7], [1.48, 4.17, 12.27], [4.27, 4.17, 12.27], [5.75, 1.62, 12.27], [2.88, 1.66, 12.85], [5.75, 3.32, 14.48], [1.4, 0.81, 15.05], [4.35, 0.81, 15.05], [2.88, 3.36, 15.05], [5.75, 0.0, 15.63], [0.0, 3.32, 17.08], [2.88, 1.66, 17.21], [2.88, 4.98, 17.34], [5.75, 3.32, 18.78], [4.35, 2.51, 19.37], [1.4, 2.51, 19.37], [5.75, 4.94, 19.37], [0.0, 0.0, 19.94], [2.88, 1.66, 21.57], [1.4, 4.13, 22.15], [4.35, 4.13, 22.15], [5.75, 1.7, 22.15], [0.0, 3.32, 22.73], [3.14, 1.56, 24.07], [5.65, 0.03, 24.36], [0.03, 3.3, 24.41], [2.95, 1.64, 25.79], [1.45, 1.0, 26.28], [4.19, 0.73, 26.5], [3.04, 3.25, 26.33], [0.19, 3.32, 27.0], [0.01, 9.96, 7.53], [1.39, 7.42, 7.99], [4.38, 7.46, 7.99], [5.73, 5.04, 7.98], [0.0, 6.64, 8.58], [2.87, 4.97, 9.99], [2.88, 8.31, 10.07], [0.0, 6.62, 10.29], [2.88, 4.98, 11.7], [4.35, 9.15, 12.27], [1.4, 9.15, 12.27], [2.88, 6.6, 12.27], [0.0, 6.64, 12.85], [2.88, 8.3, 14.48], [4.27, 5.79, 15.05], [1.48, 5.79, 15.05], [5.75, 8.35, 15.05], [2.88, 4.98, 15.63], [2.88, 8.3, 17.08], [5.75, 6.64, 17.21], [5.75, 9.96, 17.34], [2.88, 8.3, 18.78], [1.48, 7.49, 19.37], [4.27, 7.49, 19.37], [2.88, 9.92, 19.37], [2.88, 4.98, 19.94], [5.75, 6.64, 21.57], [4.27, 9.11, 22.15], [1.48, 9.11, 22.15], [2.88, 6.68, 22.15], [2.87, 8.3, 22.74], [5.5, 6.58, 24.08], [2.97, 5.03, 24.38], [2.86, 8.27, 24.42], [5.68, 6.65, 25.79], [4.27, 6.03, 26.51], [1.27, 5.74, 26.31], [0.15, 8.25, 26.32], [2.7, 8.32, 27.06], [4.35, 0.88, 48.47], [4.78, 0.47, 46.95], [0.8, 2.86, 46.36], [5.0, 3.67, 46.42], [0.77, 1.12, 46.41], [3.71, 1.11, 45.51], [2.18, 3.66, 45.63], [3.81, 2.88, 45.28], [2.04, 0.45, 45.27], [1.46, 0.84, 43.66], [4.31, 3.37, 43.66], [1.99, 0.42, 42.04], [3.8, 2.91, 42.05], [2.14, 3.63, 41.76], [3.64, 1.14, 41.75], [0.76, 1.14, 40.89], [5.01, 3.63, 40.88], [0.92, 2.91, 40.59], [4.86, 0.42, 40.6], [4.37, 0.86, 38.97], [1.47, 3.35, 38.97], [4.86, 0.42, 37.35], [0.92, 2.91, 37.36], [5.01, 3.63, 37.07], [0.76, 1.14, 37.06], [3.64, 1.14, 36.2], [2.14, 3.63, 36.19], [3.8, 2.91, 35.9], [1.99, 0.42, 35.91], [1.49, 0.89, 34.27], [4.32, 3.33, 34.27], [1.98, 0.36, 32.69], [3.73, 2.9, 32.68], [2.09, 3.58, 32.38], [3.6, 1.14, 32.28], [0.8, 1.13, 31.51], [5.0, 3.58, 31.55], [0.96, 2.92, 31.03], [4.99, 0.34, 31.59], [1.25, 3.31, 29.46], [4.35, 5.87, 48.47], [4.78, 5.45, 46.95], [0.8, 7.84, 46.36], [5.0, 8.65, 46.42], [0.77, 6.1, 46.41], [3.71, 6.09, 45.51], [2.18, 8.64, 45.63], [3.81, 7.86, 45.28], [2.04, 5.43, 45.27], [1.46, 5.82, 43.66], [4.31, 8.35, 43.66], [1.99, 5.4, 42.04], [3.8, 7.89, 42.05], [2.14, 8.61, 41.76], [3.64, 6.12, 41.75], [0.76, 6.12, 40.89], [5.01, 8.61, 40.88], [0.92, 7.9, 40.59], [4.86, 5.4, 40.6], [4.37, 5.84, 38.97], [1.47, 8.33, 38.97], [4.86, 5.4, 37.35], [0.92, 7.89, 37.36], [5.01, 8.61, 37.07], [0.76, 6.12, 37.06], [3.64, 6.12, 36.2], [2.14, 8.61, 36.19], [3.8, 7.9, 35.9], [1.99, 5.4, 35.91], [1.48, 5.85, 34.27], [4.35, 8.3, 34.26], [1.98, 5.35, 32.67], [3.76, 7.89, 32.67], [2.09, 8.55, 32.43], [3.59, 6.13, 32.27], [0.78, 6.12, 31.51], [5.03, 8.56, 31.49], [1.03, 7.9, 31.02], [4.98, 5.32, 31.59], [1.61, 8.25, 29.52]], "relaxed_positions_A": [[2.88, 4.98, 7.53], [4.27, 2.44, 7.99], [1.5, 2.48, 7.99], [2.85, 0.06, 7.98], [2.88, 1.66, 8.58], [5.75, 9.95, 9.99], [0.0, 3.33, 10.07], [2.88, 1.64, 10.29], [5.75, 0.0, 11.7], [1.48, 4.17, 12.27], [4.27, 4.17, 12.27], [5.75, 1.62, 12.27], [2.88, 1.66, 12.85], [5.75, 3.32, 14.48], [1.4, 0.81, 15.05], [4.35, 0.81, 15.05], [2.88, 3.36, 15.05], [5.75, 0.0, 15.63], [0.0, 3.32, 17.08], [2.88, 1.66, 17.21], [2.88, 4.98, 17.34], [5.75, 3.32, 18.78], [4.35, 2.51, 19.37], [1.4, 2.51, 19.37], [5.75, 4.94, 19.37], [0.0, 0.0, 19.94], [2.88, 1.66, 21.57], [1.4, 4.13, 22.15], [4.35, 4.13, 22.15], [5.75, 1.7, 22.15], [0.0, 3.32, 22.72], [3.1, 1.49, 24.16], [5.68, 0.04, 24.35], [0.02, 3.29, 24.42], [2.93, 1.64, 25.86], [1.5, 0.89, 26.38], [4.26, 0.88, 26.62], [2.88, 3.28, 26.32], [0.12, 3.34, 27.01], [0.01, 9.96, 7.53], [1.39, 7.42, 7.99], [4.38, 7.46, 7.99], [5.73, 5.04, 7.98], [0.0, 6.64, 8.58], [2.87, 4.97, 9.99], [2.88, 8.31, 10.07], [0.0, 6.62, 10.29], [2.88, 4.98, 11.7], [4.35, 9.15, 12.27], [1.4, 9.15, 12.27], [2.88, 6.6, 12.27], [0.0, 6.64, 12.85], [2.88, 8.3, 14.48], [4.27, 5.79, 15.05], [1.48, 5.79, 15.05], [5.75, 8.35, 15.05], [2.88, 4.98, 15.63], [2.88, 8.3, 17.08], [5.75, 6.64, 17.21], [5.75, 9.96, 17.34], [2.88, 8.3, 18.78], [1.48, 7.49, 19.37], [4.27, 7.49, 19.37], [2.88, 9.92, 19.37], [2.88, 4.98, 19.94], [5.75, 6.64, 21.57], [4.27, 9.11, 22.15], [1.48, 9.11, 22.15], [2.88, 6.68, 22.15], [2.87, 8.3, 22.73], [5.52, 6.56, 24.15], [2.95, 5.05, 24.34], [2.86, 8.26, 24.43], [5.68, 6.65, 25.86], [4.35, 5.87, 26.59], [1.36, 5.88, 26.37], [-0.02, 8.27, 26.38], [2.72, 8.3, 27.06], [4.38, 0.82, 48.3], [4.82, 0.41, 46.78], [0.83, 2.8, 46.19], [5.03, 3.6, 46.25], [0.8, 1.06, 46.24], [3.74, 1.04, 45.34], [2.22, 3.59, 45.46], [3.84, 2.82, 45.11], [2.07, 0.39, 45.11], [1.49, 0.78, 43.5], [4.34, 3.31, 43.5], [2.02, 0.36, 41.87], [3.83, 2.85, 41.88], [2.17, 3.56, 41.59], [3.67, 1.07, 41.58], [0.8, 1.08, 40.73], [5.04, 3.56, 40.71], [0.95, 2.85, 40.43], [4.9, 0.36, 40.43], [4.4, 0.8, 38.81], [1.5, 3.28, 38.81], [4.9, 0.36, 37.18], [0.95, 2.85, 37.19], [5.04, 3.56, 36.9], [0.8, 1.07, 36.89], [3.67, 1.08, 36.04], [2.17, 3.56, 36.02], [3.83, 2.85, 35.74], [2.02, 0.36, 35.74], [1.52, 0.88, 34.14], [4.34, 3.3, 34.12], [1.94, 0.36, 32.51], [3.77, 2.81, 32.52], [2.13, 3.55, 32.24], [3.63, 1.04, 32.18], [0.74, 1.12, 31.39], [5.03, 3.56, 31.41], [0.99, 2.87, 30.9], [4.88, 0.36, 30.98], [1.3, 3.33, 29.34], [4.38, 5.8, 48.3], [4.82, 5.39, 46.78], [0.83, 7.78, 46.19], [5.03, 8.58, 46.25], [0.8, 6.04, 46.24], [3.74, 6.02, 45.34], [2.22, 8.57, 45.46], [3.84, 7.8, 45.11], [2.07, 5.37, 45.11], [1.49, 5.76, 43.5], [4.34, 8.29, 43.5], [2.02, 5.34, 41.87], [3.83, 7.83, 41.88], [2.17, 8.54, 41.59], [3.67, 6.05, 41.58], [0.8, 6.06, 40.73], [5.04, 8.54, 40.71], [0.95, 7.83, 40.43], [4.9, 5.34, 40.43], [4.4, 5.78, 38.81], [1.5, 8.26, 38.81], [4.9, 5.34, 37.18], [0.95, 7.83, 37.19], [5.04, 8.54, 36.9], [0.8, 6.05, 36.89], [3.67, 6.06, 36.04], [2.17, 8.54, 36.02], [3.83, 7.83, 35.74], [2.02, 5.34, 35.74], [1.5, 5.79, 34.12], [4.39, 8.26, 34.13], [2.02, 5.32, 32.51], [3.8, 7.94, 32.5], [2.09, 8.53, 32.34], [3.62, 6.14, 32.18], [0.8, 6.09, 31.39], [5.06, 8.55, 31.33], [1.02, 7.89, 30.93], [5.0, 5.3, 31.49], [1.68, 8.25, 29.45]], "largest_force_eV_per_A": 0.055}, "notes_on_the_results": {"warnings": ["Alone, the slab of Ge₂ON₂ has states deep in its gap, as a face that isn't fully reconstructed does. Its bare levels, the dipole and the work may therefore be far from a real surface's, and so may the line-up where the crystals hardly bond.", "The joined cell has next to no gap in r²SCAN, so the offsets depend on how the states there are filled."]}, "run_times": ["structure search with the learned potential PET-MAD and D3 (158 atoms): 367 s on 16 vCPUs (Intel Xeon).", "r²SCAN+rVV10 potentials and edges of a bulk crystal in our DFT code, 2 runs (10 to 13 atoms): 5 to 6 s each on 16 vCPUs (AMD EPYC).", "HSE06 band edges of a bulk crystal in our DFT code, 2 runs (10 to 13 atoms): 21 to 33 s each on 16 vCPUs (AMD EPYC).", "r²SCAN+rVV10 relaxation of a slab in our DFT code, 3 runs (78 to 158 atoms): 74 to 1,227 s each on 16 vCPUs (AMD EPYC, Intel Xeon).", "r²SCAN+rVV10 single point of a slab in our DFT code, 3 runs (78 to 158 atoms): 69 to 169 s each on 16 vCPUs (Intel Xeon)."]}